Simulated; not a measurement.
{"series": "The size of Cr on a site of Si in crystals with a gap, at the charge -1", "what_changes": "the host", "about": "These values are gathered from the members' own records, and the series may have further members that aren't given here. A pair of members is compared in the methods that have both. The methods disagree on it if two put it in opposite orders, each by more than any stated margin, and it's otherwise too close to tell if one is within that margin. Signs are counted likewise. A percentage is null where the mean size is within the margin. Agreement between methods doesn't show that they're right.", "quantities": [{"quantity": "the relaxation volume with the Fermi level tied to the valence band's edge, in Å³", "methods_and_checks": ["Plane-wave PAW DFT, from supercells' stresses, with each method on its own lattice. Against measurements, and as a share of their mean size, HSE06 missed the volumes of 12 dopants in Si, Ge, GaAs and diamond by 20% on average, the pressure shifts of 16 levels in Si, Ge, GaAs and InP by 19%, and the traceless dipoles of 6 defects in Si and diamond by 26%, with every clear sign right. Most of those levels' shifts are largely the band's own. No other host was checked, and so no oxide or nitride."], "members": [{"member": "4H-SiC", "HSE06": 5.1, "DD-r²SCAN": 5.2, "r²SCAN": 4.8}, {"member": "SiGe ordered as zinc blende", "HSE06": 5.6, "DD-r²SCAN": 5.1, "r²SCAN": 4.5}, {"member": "orthorhombic Si2N2O", "HSE06": 10.7, "DD-r²SCAN": 10.9, "r²SCAN": 11.2}, {"member": "silicon", "HSE06": 4.4, "DD-r²SCAN": 3.9, "r²SCAN": 3.2}, {"member": "α-quartz", "note": "This volume may depend on the supercell."}, {"member": "β-Si3N4", "HSE06": 7.6, "DD-r²SCAN": 7.6, "r²SCAN": 7.6}]}]}